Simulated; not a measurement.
{"material": "Fm-3m NaF(100) on P-3m1 MgBr₂(0001)", "family": "junctions of semiconductors and insulators", "design": {"substrate": "MgBr2", "film": "NaF", "fit": 1}, "method": "One abrupt interface between two stoichiometric slabs in vacuum, at 0 K, with the film strained to the substrate. Indices are on the axes of each space group's standard setting. Each crystal was relaxed beforehand in r²SCAN+rVV10 in VASP. The learned potential PET-MAD ranked its faces and endings, and with D3 chose the arrangement, and but for magnetic metals and some other magnets set the film's thinning and inner displacements and each slab's far face, which DFT holds as they are. r²SCAN+rVV10 in our DFT code (PAW, 480 eV, dipole correction) relaxed up to 6 Å on each side of the interface, and the same atoms of each slab alone, for up to three pairs of endings. The values are those of the pair with the highest work of separation less the cost of its two cuts, which is the potential's less what the bare slabs gain in DFT. Band edges are those of the unstrained bulk crystals in HSE06, plus any spin–orbit shift from r²SCAN in VASP, lined up by the atoms' potentials in each slab's middle, and followed to the interface along any field there.", "check_against_measurements": {"summary": "The valence offsets were compared with published measurements on 103 pairs, whatever face was measured, and the conduction offsets on 40, many of them derived from measured gaps. They were 0.91 and 0.93 eV off (root mean square). Half of the valence offsets were within 0.38 eV, but 19 missed by over 1 eV, and the worst by 3.9 eV. Sorted afterwards, those with a face that is said to be made neutral by a partly filled plane, or with a warning of a field, did no better than predicting no change, and those with a gap of over 6 eV were about 1.2 eV off. The work and the dipole are unchecked. About a fifth of the library was added after this comparison: most of its magnets, ordered alloys and semimetals, every crystal of over 24 atoms, and those with Pr, Nd or a noble gas.", "properties": {"valence offset": {"bar": "missed, with a mean error in a change of 0.92 eV, against a bar of 0.35 and 1.76 for predicting no change", "least_change_taken_as_resolved": "0.95 eV"}, "conduction offset": {"bar": "missed, with a mean error in a change of 0.70 eV, against a bar of 0.35 and 1.42 for predicting no change", "least_change_taken_as_resolved": "0.95 eV"}}}, "known_limit": "Our DFT code often warns that a k-mesh, which is shifted off Γ, lacks the crystal's symmetry. For 107 bulk crystals with that warning, the HSE06 gaps were within 0.1 eV of VASP's. Its effect on the slabs is untested.", "warnings": ["Nothing tests how far the two crystals would react in time, or whether this interface could be grown. Other faces, endings or oxygen contents can give very different values."], "substrate": {"formula": "MgBr2", "space_group": "P-3m1", "lattice_lengths_A": [3.824, 3.824, 6.25], "face": "(0001)", "cells_in_the_ending": 1, "outer_planes_before_relaxing": "Br, Mg at 1.5 Å, Br at 3.0 Å", "on_the_relaxed_bare_face": "each element's outermost atom lies at a depth of 0.0 Å for Br and 1.5 Å for Mg", "hse06_gap_eV": 5.46, "r2scan_rvv10_gap_without_spin_orbit_coupling_eV": 5.14, "spin_orbit_coupling_included": true, "bare_ionisation_energy_eV": 7.86, "bare_electron_affinity_eV": 2.4}, "film": {"formula": "NaF", "space_group": "Fm-3m", "lattice_lengths_A": [4.546, 4.546, 4.546], "face": "(100)", "cells_in_the_ending": 1, "outer_planes_before_relaxing": "NaF, NaF at 2.3 Å", "on_the_relaxed_bare_face": "each element's outermost atom lies at a depth of 0.0 Å for F and 0.0 Å for Na", "note": "The lattice lengths are the unstrained crystal's, and the bare levels the strained film's.", "hse06_gap_eV": 8.84, "r2scan_rvv10_gap_without_spin_orbit_coupling_eV": 7.39, "spin_orbit_coupling_included": false, "bare_ionisation_energy_eV": 8.36, "bare_electron_affinity_eV": -0.48}, "fit": "6 cells of NaF(100) on 5 of MgBr₂(0001), with [01-1] along [1-100], in 63.3 Å² and 141 atoms; the film is strained by +3.0% and −0.9% in the plane and −0.1% along its normal", "values": {"valence_offset_eV": -0.71, "conduction_offset_eV": 2.67, "work_of_separation_J_per_m2": 0.2, "shortest_distance_across_A": 3.11, "interface_dipole_eV": -0.21, "alignment": "straddling (type I), with the lower conduction edge in MgBr₂ and the higher valence edge in MgBr₂"}, "standard_errors": {}, "definitions": {"valence_offset_eV": "The film's valence edge less the substrate's.", "conduction_offset_eV": "The film's conduction edge less the substrate's.", "work_of_separation_J_per_m2": "The energy to part the interface into two relaxed slabs, with the film still strained.", "shortest_distance_across_A": "The shortest distance between an atom of the substrate and one of the film.", "interface_dipole_eV": "How far joining raises the film's levels against the substrate's, from where a common vacuum level puts them."}, "search": ["the learned potential PET-MAD, with D3's dispersion, relaxed 32 placings, and has a work of separation of 0.28 J/m² for this one", "MgBr₂ ends, before relaxing and in one cell of its face, in Br, Mg at 1.5 Å, Br at 3.0 Å", "NaF ends, before relaxing and in one cell of its face, in NaF, NaF at 2.3 Å"], "other_endings": [], "bonding": "shortest distance across 3.11 Å (Na–Br, the film's atom first); contacts within 1.17 times their covalent radii and 0.7 Å of both atoms' shortest: Na–Br 6.3 per nm² at 3.11–3.24 Å", "structure": {"cell_A": [[0.0, 6.623, 0.0], [-9.559, -3.311, 0.0], [0.0, 0.0, 48.0]], "symbols": "Br Mg Br Br Mg Br Br Mg Br Br Mg Br Br Mg Br Br Mg Br Br Mg Br Br Mg Br Br Mg Br Br Mg Br Br Mg Br Br Mg Br Br Mg Br Br Mg Br Br Mg Br Na F Na F Na F Na F Na F Na F Na F Na F Na F Na F Na F Na F Na F Na F Na F Na F Na F Na F Na F Na F Na F Na F Na F Na F Na F Na F Na F Na F Na F Na F Na F Na F Na F Na F Na F Na F Na F Na F Na F Na F Na F Na F Na F Na F Na F Na F Na F Na F", "substrate_atoms": 45, "positions_from_the_learned_potential_A": [[-5.73, 1.1, 6.73], [-7.65, 0.0, 8.24], [-7.64, 2.21, 9.73], [-5.74, 1.1, 12.99], [-7.65, 0.0, 14.49], [-7.65, 2.21, 15.99], [-5.78, 1.06, 19.21], [-7.69, -0.05, 20.7], [-7.68, 2.15, 22.2], [-1.91, 1.1, 6.73], [-3.82, 0.0, 8.24], [-3.82, 2.21, 9.73], [-1.91, 1.1, 12.99], [-3.82, 0.0, 14.49], [-3.82, 2.21, 15.99], [-1.94, 1.06, 19.21], [-3.86, -0.05, 20.69], [-3.86, 2.15, 22.2], [-3.82, 4.42, 6.73], [-5.74, 3.31, 8.24], [-5.73, -1.1, 9.73], [-3.82, 4.42, 12.99], [-5.74, 3.31, 14.49], [-5.74, -1.1, 15.99], [-3.86, 4.37, 19.2], [-5.77, 3.27, 20.69], [-5.77, -1.16, 22.2], [-7.65, -2.21, 6.73], [-9.56, -3.31, 8.24], [-9.56, -1.1, 9.73], [-7.65, -2.21, 12.99], [0.0, 0.0, 14.49], [-0.0, 2.21, 15.99], [-7.68, -2.26, 19.21], [-0.03, 6.58, 20.7], [-0.04, 2.15, 22.2], [-9.56, 1.1, 6.73], [-1.91, 3.31, 8.24], [-1.91, 5.52, 9.73], [-0.0, 4.42, 12.99], [-1.91, 3.31, 14.49], [-1.91, 5.52, 15.99], [-0.03, 4.37, 19.21], [-1.95, 3.27, 20.69], [-1.96, 5.47, 22.2], [-7.12, 0.44, 41.23], [-5.53, -1.22, 41.27], [-8.71, 2.1, 38.97], [-7.11, 0.44, 38.96], [-7.12, 0.44, 36.68], [-5.53, 2.1, 36.68], [-5.53, -1.21, 34.41], [-7.12, 0.44, 34.41], [-7.12, 0.44, 32.14], [-8.71, -1.21, 32.14], [-5.53, -1.22, 29.86], [-7.12, 0.44, 29.87], [-7.12, 0.44, 27.57], [-5.52, -1.21, 27.59], [-5.52, -1.22, 25.31], [-7.12, 0.44, 25.29], [-7.12, 3.75, 41.23], [-5.53, 2.1, 41.27], [-8.71, -1.21, 38.97], [-7.11, 3.76, 38.96], [-7.12, 3.75, 36.68], [-5.53, -1.21, 36.68], [-5.53, 2.1, 34.41], [-7.12, 3.75, 34.41], [-7.12, 3.75, 32.14], [-8.71, 2.1, 32.14], [-5.53, 2.1, 29.85], [-7.12, 3.75, 29.86], [-7.12, 3.75, 27.57], [-5.52, 2.1, 27.58], [-5.52, 2.1, 25.29], [-7.11, 3.75, 25.29], [-0.75, 3.75, 41.23], [-8.71, -1.22, 41.27], [-2.34, 5.41, 38.97], [-0.74, 3.76, 38.96], [-0.75, 3.75, 36.68], [-8.71, 2.1, 36.68], [-8.71, -1.21, 34.41], [-0.75, 3.75, 34.41], [-0.75, 3.75, 32.14], [-2.34, 2.1, 32.14], [-8.72, -1.22, 29.85], [-0.75, 3.75, 29.86], [-0.75, 3.75, 27.57], [-8.71, -1.21, 27.58], [-8.71, -1.21, 25.3], [-0.74, 3.76, 25.29], [-0.75, 0.44, 41.23], [-8.71, 2.1, 41.27], [-2.34, 2.1, 38.97], [-0.74, 0.44, 38.96], [-0.75, 0.44, 36.68], [-8.71, -1.21, 36.68], [-8.71, 2.1, 34.41], [-0.75, 0.44, 34.41], [-0.75, 0.44, 32.14], [-2.34, 5.41, 32.14], [-8.72, 2.09, 29.85], [-0.75, 0.44, 29.86], [-0.75, 0.44, 27.56], [-8.71, 2.1, 27.58], [-8.71, 2.1, 25.3], [-0.74, 0.44, 25.29], [-3.93, 3.75, 41.23], [-2.34, 2.1, 41.27], [-5.52, -1.21, 38.97], [-3.93, 3.76, 38.96], [-3.94, 3.75, 36.68], [-2.34, 5.41, 36.68], [-2.34, 2.1, 34.41], [-3.94, 3.75, 34.41], [-3.94, 3.75, 32.14], [-5.53, 2.1, 32.14], [-2.34, 2.09, 29.85], [-3.93, 3.75, 29.87], [-3.93, 3.75, 27.57], [-2.34, 2.09, 27.58], [-2.34, 2.1, 25.29], [-3.93, 3.76, 25.3], [-3.93, 0.44, 41.23], [-2.34, 5.41, 41.27], [-5.52, 2.1, 38.97], [-3.93, 0.44, 38.96], [-3.94, 0.44, 36.68], [-2.34, 2.1, 36.68], [-2.34, 5.41, 34.41], [-3.94, 0.44, 34.41], [-3.94, 0.44, 32.14], [-5.53, -1.21, 32.14], [-2.34, 5.41, 29.85], [-3.93, 0.44, 29.86], [-3.93, 0.44, 27.56], [-2.34, 5.41, 27.58], [-2.34, 5.41, 25.3], [-3.93, 0.44, 25.29]], "relaxed_positions_A": [[-5.73, 1.1, 6.73], [-7.65, 0.0, 8.24], [-7.64, 2.21, 9.73], [-5.74, 1.1, 12.99], [-7.65, 0.0, 14.49], [-7.65, 2.21, 15.99], [-5.77, 1.06, 19.23], [-7.69, -0.04, 20.74], [-7.68, 2.16, 22.23], [-1.91, 1.1, 6.73], [-3.82, 0.0, 8.24], [-3.82, 2.21, 9.73], [-1.91, 1.1, 12.99], [-3.82, 0.0, 14.49], [-3.82, 2.21, 15.99], [-1.94, 1.06, 19.23], [-3.86, -0.04, 20.74], [-3.86, 2.16, 22.23], [-3.82, 4.42, 6.73], [-5.74, 3.31, 8.24], [-5.73, -1.1, 9.73], [-3.82, 4.42, 12.99], [-5.74, 3.31, 14.49], [-5.74, -1.1, 15.99], [-3.86, 4.37, 19.23], [-5.77, 3.27, 20.73], [-5.77, -1.15, 22.22], [-7.65, -2.21, 6.73], [-9.56, -3.31, 8.24], [-9.56, -1.1, 9.73], [-7.65, -2.21, 12.99], [0.0, 0.0, 14.49], [0.0, 2.21, 15.99], [-7.68, -2.25, 19.23], [-0.03, 6.58, 20.73], [-0.04, 2.16, 22.23], [-9.56, 1.1, 6.73], [-1.91, 3.31, 8.24], [-1.91, 5.52, 9.73], [0.0, 4.42, 12.99], [-1.91, 3.31, 14.49], [-1.91, 5.52, 15.99], [-0.04, 4.37, 19.23], [-1.95, 3.27, 20.73], [-1.95, 5.47, 22.22], [-7.12, 0.44, 41.23], [-5.52, -1.22, 41.26], [-8.71, 2.1, 38.96], [-7.11, 0.44, 38.96], [-7.12, 0.44, 36.67], [-5.53, 2.1, 36.67], [-5.53, -1.21, 34.4], [-7.12, 0.44, 34.4], [-7.12, 0.44, 32.14], [-8.71, -1.21, 32.14], [-5.53, -1.21, 29.86], [-7.12, 0.44, 29.85], [-7.12, 0.44, 27.57], [-5.52, -1.21, 27.58], [-5.52, -1.21, 25.32], [-7.12, 0.44, 25.27], [-7.12, 3.75, 41.23], [-5.52, 2.1, 41.26], [-8.71, -1.21, 38.96], [-7.11, 3.76, 38.96], [-7.12, 3.75, 36.67], [-5.53, -1.21, 36.67], [-5.53, 2.1, 34.4], [-7.12, 3.75, 34.4], [-7.12, 3.75, 32.14], [-8.71, 2.1, 32.14], [-5.53, 2.1, 29.86], [-7.12, 3.75, 29.85], [-7.12, 3.75, 27.57], [-5.53, 2.1, 27.57], [-5.52, 2.1, 25.3], [-7.11, 3.76, 25.28], [-0.75, 3.75, 41.23], [-8.71, -1.22, 41.26], [-2.33, 5.41, 38.96], [-0.74, 3.76, 38.96], [-0.75, 3.75, 36.67], [-8.71, 2.1, 36.67], [-8.71, -1.21, 34.4], [-0.75, 3.75, 34.4], [-0.75, 3.75, 32.14], [-2.34, 2.1, 32.14], [-8.71, -1.21, 29.86], [-0.75, 3.75, 29.85], [-0.75, 3.75, 27.57], [-8.71, -1.21, 27.57], [-8.71, -1.21, 25.31], [-0.75, 3.76, 25.28], [-0.75, 0.44, 41.23], [-8.71, 2.1, 41.26], [-2.33, 2.1, 38.96], [-0.74, 0.44, 38.96], [-0.75, 0.44, 36.67], [-8.71, -1.21, 36.67], [-8.71, 2.1, 34.4], [-0.75, 0.44, 34.4], [-0.75, 0.44, 32.14], [-2.34, 5.41, 32.14], [-8.71, 2.1, 29.86], [-0.75, 0.44, 29.85], [-0.74, 0.44, 27.57], [-8.71, 2.1, 27.57], [-8.71, 2.1, 25.3], [-0.74, 0.44, 25.27], [-3.93, 3.75, 41.23], [-2.34, 2.1, 41.26], [-5.52, -1.21, 38.96], [-3.93, 3.76, 38.96], [-3.93, 3.75, 36.67], [-2.34, 5.41, 36.67], [-2.34, 2.1, 34.4], [-3.93, 3.75, 34.4], [-3.93, 3.75, 32.14], [-5.53, 2.1, 32.14], [-2.34, 2.1, 29.86], [-3.93, 3.75, 29.85], [-3.93, 3.75, 27.57], [-2.34, 2.1, 27.57], [-2.34, 2.1, 25.3], [-3.93, 3.76, 25.28], [-3.93, 0.44, 41.23], [-2.34, 5.41, 41.26], [-5.52, 2.1, 38.96], [-3.93, 0.44, 38.96], [-3.93, 0.44, 36.67], [-2.34, 2.1, 36.67], [-2.34, 5.41, 34.4], [-3.93, 0.44, 34.4], [-3.93, 0.44, 32.14], [-5.53, -1.21, 32.14], [-2.34, 5.41, 29.86], [-3.93, 0.44, 29.85], [-3.93, 0.44, 27.57], [-2.34, 5.41, 27.58], [-2.34, 5.41, 25.32], [-3.93, 0.44, 25.28]], "largest_force_eV_per_A": 0.043}, "run_times": ["structure search with the learned potential PET-MAD and D3 (141 atoms): 184 s on 16 vCPUs (AMD EPYC).", "r²SCAN+rVV10 potentials and edges of a bulk crystal in our DFT code, 2 runs (2 to 3 atoms): 4 s each on 16 vCPUs (AMD EPYC).", "HSE06 band edges of a bulk crystal in our DFT code, 2 runs (2 to 3 atoms): 5 to 6 s each on 16 vCPUs (AMD EPYC).", "r²SCAN+rVV10 relaxation of a slab in our DFT code, 3 runs (45 to 141 atoms): 15 to 254 s each on 16 vCPUs (AMD EPYC, Intel Xeon).", "r²SCAN+rVV10 single point of a slab in our DFT code, 3 runs (45 to 141 atoms): 11 to 145 s each on 16 vCPUs (AMD EPYC, Intel Xeon)."]}